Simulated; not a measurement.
{"material": "P4/nmm SnO(001) on I4₁/a CaWO₄(001)", "family": "junctions of semiconductors and insulators", "design": {"substrate": "CaWO4", "film": "SnO", "fit": 1}, "method": "One abrupt interface between two stoichiometric slabs in vacuum, at 0 K, with the film strained to the substrate. Indices are on the axes of each space group's standard setting. Each crystal was relaxed beforehand in r²SCAN+rVV10 in VASP. The learned potential PET-MAD ranked its faces and endings, and with D3 chose the arrangement, and but for magnetic metals and some other magnets set the film's thinning and inner displacements and each slab's far face, which DFT holds as they are. r²SCAN+rVV10 in our DFT code (PAW, 480 eV, dipole correction) relaxed up to 6 Å on each side of the interface, and the same atoms of each slab alone, for up to three pairs of endings. The values are those of the pair with the highest work of separation less the cost of its two cuts, which is the potential's less what the bare slabs gain in DFT. Band edges are those of the unstrained bulk crystals in HSE06, plus any spin–orbit shift from r²SCAN in VASP, lined up by the atoms' potentials in each slab's middle, and followed to the interface along any field there.", "check_against_measurements": {"summary": "The valence offsets were compared with published measurements on 103 pairs, whatever face was measured, and the conduction offsets on 40, many of them derived from measured gaps. They were 0.91 and 0.93 eV off (root mean square). Half of the valence offsets were within 0.38 eV, but 19 missed by over 1 eV, and the worst by 3.9 eV. Sorted afterwards, those with a face that is said to be made neutral by a partly filled plane, or with a warning of a field, did no better than predicting no change, and those with a gap of over 6 eV were about 1.2 eV off. The work and the dipole are unchecked. About a fifth of the library was added after this comparison: most of its magnets, ordered alloys and semimetals, every crystal of over 24 atoms, and those with Pr, Nd or a noble gas.", "properties": {"valence offset": {"bar": "missed, with a mean error in a change of 0.92 eV, against a bar of 0.35 and 1.76 for predicting no change", "least_change_taken_as_resolved": "0.95 eV"}, "conduction offset": {"bar": "missed, with a mean error in a change of 0.70 eV, against a bar of 0.35 and 1.42 for predicting no change", "least_change_taken_as_resolved": "0.95 eV"}}}, "known_limit": "Our DFT code often warns that a k-mesh, which is shifted off Γ, lacks the crystal's symmetry. For 107 bulk crystals with that warning, the HSE06 gaps were within 0.1 eV of VASP's. Its effect on the slabs is untested.", "warnings": ["Nothing tests how far the two crystals would react in time, or whether this interface could be grown. Other faces, endings or oxygen contents can give very different values."], "caution": "Some of these results are doubtful; see the notes after them.", "substrate": {"formula": "CaWO4", "space_group": "I4_1/a", "lattice_lengths_A": [5.222, 5.222, 11.258], "face": "(001)", "cells_in_the_ending": 1, "outer_planes_before_relaxing": "O₂, CaW at 1.0 Å, O₂ at 2.0 Å, O₂ at 2.8 Å", "on_the_relaxed_bare_face": "each element's outermost atom lies at a depth of 0.0 Å for O, 1.0 Å for W and 1.0 Å for Ca", "hse06_gap_eV": 5.58, "r2scan_rvv10_gap_without_spin_orbit_coupling_eV": 4.54, "spin_orbit_coupling_included": true, "bare_ionisation_energy_eV": 8.59, "bare_electron_affinity_eV": 3.01}, "film": {"formula": "SnO", "space_group": "P4/nmm", "lattice_lengths_A": [3.797, 3.797, 4.771], "face": "(001)", "cells_in_the_ending": 1, "outer_planes_before_relaxing": "Sn, O₂ at 1.2 Å, Sn at 2.3 Å", "on_the_relaxed_bare_face": "each element's outermost atom lies at a depth of 0.0 Å for Sn and 1.2 Å for O", "note": "The lattice lengths are the unstrained crystal's, and the bare levels the strained film's.", "hse06_gap_eV": 0.24, "r2scan_rvv10_gap_without_spin_orbit_coupling_eV": -0.01, "spin_orbit_coupling_included": true, "bare_ionisation_energy_eV": 4.39, "bare_electron_affinity_eV": 4.15}, "fit": "2 cells of SnO(001) on 1 of CaWO₄(001), with [1-10] along [100], in 27.3 Å² and 82 atoms; the film is strained by −2.8% and −2.8% in the plane and +2.2% along its normal", "values": {"valence_offset_eV": 3.94, "conduction_offset_eV": -1.4, "work_of_separation_J_per_m2": 0.47, "shortest_distance_across_A": 3.13, "interface_dipole_eV": -0.25, "alignment": "straddling (type I), with the lower conduction edge in SnO and the higher valence edge in SnO"}, "standard_errors": {}, "definitions": {"valence_offset_eV": "The film's valence edge less the substrate's.", "conduction_offset_eV": "The film's conduction edge less the substrate's.", "work_of_separation_J_per_m2": "The energy to part the interface into two relaxed slabs, with the film still strained.", "shortest_distance_across_A": "The shortest distance between an atom of the substrate and one of the film.", "interface_dipole_eV": "How far joining raises the film's levels against the substrate's, from where a common vacuum level puts them."}, "search": ["the learned potential PET-MAD, with D3's dispersion, relaxed 32 placings, and has a work of separation of 0.45 J/m² for this one", "CaWO₄ ends, before relaxing and in one cell of its face, in O₂, CaW at 1.0 Å, O₂ at 2.0 Å, O₂ at 2.8 Å", "SnO ends, before relaxing and in one cell of its face, in Sn, O₂ at 1.2 Å, Sn at 2.3 Å"], "other_endings": [], "bonding": "shortest distance across 3.13 Å (Sn–O, the film's atom first); contacts within 1.17 times their covalent radii and 0.7 Å of both atoms' shortest: Sn–Ca 7.3 per nm² at 3.58 Å", "structure": {"cell_A": [[5.222, 0.0, 0.0], [0.0, 5.222, 0.0], [0.0, 0.0, 57.6]], "symbols": "O O Ca W O O O O Ca W O O O O Ca W O O O O Ca W O O O O Ca W O O O O Ca W O O O O Ca W O O Sn O O Sn Sn O O Sn Sn O O Sn Sn O O Sn Sn O O Sn Sn O O Sn Sn O O Sn Sn O O Sn Sn O O Sn Sn O O Sn", "substrate_atoms": 42, "positions_from_the_learned_potential_A": [[0.89, 4.07, 7.21], [4.33, 1.17, 7.21], [2.61, 2.61, 8.22], [5.22, 0.0, 8.2], [3.93, 4.31, 9.1], [1.29, 0.91, 9.1], [1.25, 3.47, 10.01], [3.97, 1.75, 10.01], [2.61, 0.0, 10.95], [5.22, 2.61, 10.96], [4.4, 3.86, 11.94], [0.82, 1.36, 11.94], [3.43, 1.35, 12.83], [1.79, 3.87, 12.83], [0.0, 0.0, 13.8], [2.61, 2.61, 13.8], [1.35, 1.79, 14.78], [3.87, 3.43, 14.78], [3.87, 0.82, 15.64], [1.35, 4.4, 15.64], [0.0, 2.61, 16.62], [2.61, 0.0, 16.62], [1.79, 1.26, 17.6], [3.43, 3.96, 17.6], [0.82, 3.96, 18.45], [4.4, 1.26, 18.45], [2.61, 2.61, 19.43], [0.0, 0.0, 19.43], [3.96, 4.4, 20.41], [1.26, 0.82, 20.41], [1.26, 3.43, 21.32], [3.97, 1.8, 21.32], [2.61, 5.22, 22.25], [0.0, 2.61, 22.28], [4.37, 3.86, 23.25], [0.86, 1.36, 23.24], [3.51, 1.32, 24.13], [1.73, 3.9, 24.14], [0.01, 5.22, 25.04], [2.62, 2.61, 25.03], [1.46, 1.73, 26.04], [3.78, 3.49, 26.04], [1.32, 1.3, 50.39], [0.02, 2.61, 49.19], [0.02, 5.22, 49.19], [3.93, 1.3, 48.0], [1.32, 1.29, 45.39], [0.02, 2.6, 44.21], [0.02, 5.21, 44.21], [3.93, 1.29, 43.02], [1.32, 1.29, 40.52], [0.02, 2.6, 39.33], [0.02, 5.21, 39.33], [3.93, 1.29, 38.15], [1.32, 1.29, 35.64], [0.02, 2.6, 34.45], [0.02, 5.21, 34.45], [3.93, 1.29, 33.27], [1.35, 1.35, 30.52], [0.02, 2.61, 29.29], [0.02, 5.22, 29.5], [3.96, 1.24, 28.16], [3.93, 3.91, 50.39], [2.63, 5.22, 49.19], [2.63, 2.61, 49.19], [1.32, 3.91, 48.0], [3.94, 3.9, 45.39], [2.63, 5.21, 44.21], [2.63, 2.6, 44.21], [1.32, 3.9, 43.02], [3.94, 3.9, 40.52], [2.63, 5.21, 39.33], [2.63, 2.6, 39.33], [1.32, 3.9, 38.15], [3.94, 3.9, 35.64], [2.63, 5.21, 34.45], [2.63, 2.6, 34.45], [1.32, 3.9, 33.27], [3.91, 3.86, 30.52], [2.63, 5.22, 29.4], [2.63, 2.6, 29.2], [1.29, 3.98, 28.16]], "relaxed_positions_A": [[0.89, 4.07, 7.21], [4.33, 1.17, 7.21], [2.61, 2.61, 8.22], [5.22, 0.0, 8.2], [3.93, 4.31, 9.1], [1.29, 0.91, 9.1], [1.25, 3.47, 10.01], [3.97, 1.75, 10.01], [2.61, 0.0, 10.95], [5.22, 2.61, 10.96], [4.4, 3.86, 11.94], [0.82, 1.36, 11.94], [3.43, 1.35, 12.83], [1.79, 3.87, 12.83], [0.0, 0.0, 13.8], [2.61, 2.61, 13.8], [1.35, 1.79, 14.78], [3.87, 3.43, 14.78], [3.87, 0.82, 15.64], [1.35, 4.4, 15.64], [0.0, 2.61, 16.62], [2.61, 0.0, 16.62], [1.79, 1.26, 17.6], [3.43, 3.96, 17.6], [0.82, 3.96, 18.45], [4.4, 1.26, 18.45], [2.61, 2.61, 19.43], [0.0, 0.0, 19.43], [3.96, 4.4, 20.41], [1.26, 0.82, 20.41], [1.23, 3.43, 21.28], [3.99, 1.79, 21.28], [2.61, 5.22, 22.25], [0.0, 2.61, 22.28], [4.34, 3.86, 23.23], [0.89, 1.36, 23.23], [3.54, 1.34, 24.06], [1.69, 3.88, 24.07], [0.01, 5.22, 25.04], [2.62, 2.61, 24.97], [1.49, 1.72, 25.99], [3.75, 3.5, 25.99], [1.32, 1.31, 50.16], [0.01, 2.62, 48.96], [0.01, 5.23, 48.97], [3.93, 1.31, 47.78], [1.32, 1.3, 45.17], [0.01, 2.61, 43.99], [0.01, 5.22, 43.99], [3.93, 1.3, 42.8], [1.32, 1.3, 40.3], [0.01, 2.61, 39.11], [0.01, 5.22, 39.11], [3.93, 1.3, 37.92], [1.32, 1.3, 35.42], [0.01, 2.61, 34.23], [0.01, 5.22, 34.23], [3.93, 1.3, 33.05], [1.34, 1.35, 30.5], [0.01, 2.61, 29.27], [0.01, 5.22, 29.48], [3.96, 1.24, 28.14], [3.93, 3.92, 50.16], [2.62, 5.23, 48.96], [2.62, 2.62, 48.97], [1.32, 3.92, 47.78], [3.93, 3.91, 45.17], [2.62, 5.22, 43.99], [2.62, 2.61, 43.99], [1.32, 3.91, 42.8], [3.93, 3.91, 40.3], [2.62, 5.22, 39.11], [2.62, 2.61, 39.11], [1.32, 3.91, 37.92], [3.93, 3.91, 35.42], [2.62, 5.22, 34.23], [2.62, 2.61, 34.23], [1.32, 3.91, 33.05], [3.9, 3.87, 30.5], [2.62, 5.22, 29.37], [2.62, 2.61, 29.16], [1.28, 3.98, 28.14]], "largest_force_eV_per_A": 0.059}, "notes_on_the_results": {"warnings": ["r²SCAN all but closes SnO's gap, so its edges are less sure."]}, "run_times": ["structure search with the learned potential PET-MAD and D3 (82 atoms): 287 s on 16 vCPUs (AMD EPYC).", "r²SCAN+rVV10 potentials and edges of a bulk crystal in our DFT code, 2 runs (4 to 12 atoms): 7 to 8 s each on 16 vCPUs (Intel Xeon).", "HSE06 band edges of a bulk crystal in our DFT code, 2 runs (4 to 12 atoms): 8 to 14 s each on 16 vCPUs (AMD EPYC).", "r²SCAN+rVV10 relaxation of a slab in our DFT code, 3 runs (40 to 82 atoms): 54 to 328 s each on 16 vCPUs (Intel Xeon).", "r²SCAN+rVV10 single point of a slab in our DFT code, 3 runs (40 to 82 atoms): 23 to 173 s each on 16 vCPUs (Intel Xeon)."]}